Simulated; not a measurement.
{"formula": "BaCl2F8", "space_group": "I-4", "property": "effective masses", "method": {"name": "r²SCAN without spin–orbit coupling or phonons, as the bare bands' conductivity masses, averaged over each edge's carriers at 300 K", "program": "The DFT code and BoltzTraP2 26.3.1"}, "notes": ["A carrier's mass is the harmonic mean over directions.", "The distance to the next band is the least at one k-point, among the states within 0.1 eV of the edge.", "A density-of-states mass gives the effective density of states at 300 K, and can lie under the conductivity mass where a band isn't parabolic.", "Values are capped at 50 mₑ. A heavier mass is only rough, and the interpolation's noise can make it far too light.", "Coordinates of k are in the reciprocal axes of the conventional cell.", "The remaining notes are on the crystal's structure and ground state.", "The gap of a halide in r²SCAN is typically 25 to 35% too narrow, by our tests."], "caution": "Some of these results are doubtful; see the notes after them.", "structure": {"cell": {"a": 9.378, "c": 7.88}, "sites": [["Ba", "2a", 0, 0, 0], ["Ba", "2c", 0, 0.5, 0.25], ["Cl", "8g", 0.1569, 0.2222, 0.6329], ["F", "8g", 0.0152, 0.8094, 0.7171], ["F", "8g", 0.0543, 0.7862, 0.26], ["F", "8g", 0.0985, 0.3824, 0.5381], ["F", "8g", 0.1593, 0.2538, 0.0473]], "relaxed_in": "r²SCAN", "starting_structure": "a guess, made by putting other elements into another crystal's structure, and relaxing or resizing it with learned potentials"}, "values": {"electron_mass_mₑ": 7.0, "electron_masses_by_direction_mₑ": {"in the ab plane": 6.4, "along c": 8.9}, "electron_density_of_states_mass_mₑ": 8.2, "effective_density_of_conduction_states_at_300_K_per_cm3": 5.9e+20, "conduction_bottom_at": "near k = (0, 0, 0.57)", "distance_to_the_next_conduction_band_eV": 0.0, "hole_mass_mₑ": 30, "hole_masses_by_direction_mₑ": {"in the ab plane": "over 50", "along c": 16}, "hole_density_of_states_mass_mₑ": 20, "effective_density_of_valence_states_at_300_K_per_cm3": 2.2e+21, "valence_top_at": "zone-boundary point k = (1, 0, 0)", "distance_to_the_next_valence_band_eV": 0.0}, "ground_state": {"method": "r²SCAN", "program": "dft", "energy_above_hull_meV_per_atom": 0, "magnetic_order": "none"}, "notes_on_the_results": {"notes": ["Holes, whose edge lies at the zone-boundary point k = (1, 0, 0): 52 mₑ in the ab plane and 16.2 along c, with a harmonic mean of 30.0. Their density-of-states mass, with all bands and valleys, is 19.6 mₑ. At the edge's own wavevector, the next band lies 0.10 eV lower. Among the states within 0.1 eV of the edge, that vertical distance falls to zero."], "on_the_method": {"known_error": "We have no test on bands as narrow as its electrons' and holes', whose masses depend strongly on the functional, and whose real carriers often hop as small polarons."}}, "run_times": {"this_property": ["r²SCAN single point with band energies, 4 runs (22 atoms, 3×3×3 k-mesh): from 10 s (bands at 32 k-points) to 39 s (bands at 320 k-points) on 16 vCPUs (AMD EPYC), summing to 1.8 min.", "r²SCAN single point with band energies, 2 runs (22 atoms, 3×3×3 k-mesh): 8 s (bands at 1 k-point) and 14 s (bands at 12 k-points) on 4 vCPUs (AMD EPYC).", "BoltzTraP2, band interpolation and Boltzmann transport (22 atoms, 11 bands, 207 irreducible k-points): 7 s on 4 vCPUs (Intel Xeon).", "Together these used 31 vCPU-minutes."]}}